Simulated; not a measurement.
{"subject": "Diffusion of W in place of Ti, with one Ti vacancy, along the (011) twin boundary of TiSi2 (C54)", "series": ["Vacancies, alone or with a guest, diffusing along the (011) twin boundary of TiSi2 (C54), in which the moving element changes", "Diffusion of W in place of Ti, with one Ti vacancy, along grain boundaries of TiSi2 (C54), in which the boundary changes"], "method": "Plane-wave PAW r²SCAN, at a cutoff of 360 eV, with no spin–orbit coupling, zero-point energy, tunnelling or entropy. The periodic cell has 192 sites and one defect, 11.2 Å from its images. Its size is fixed, as are the atoms at its second boundary, 12.0 Å away. The perfect crystal's cell has 96 sites, and meshes that are about as dense. A learned potential proposed the defect's forms and the hops between them, some of several atoms at once, within about 4.5 Å of the boundary. An optimiser of ours then relaxed on r²SCAN's forces the forms that might be lowest, and the forms and saddles of the lowest routes, aiming at 0.03 eV/Å, on 4 k-points and with a Gaussian smearing of 0.25 eV. Those runs had no spin. It passed by those of the host's hops that the potential, corrected by the case's DFT results, put about 0.3 eV or more under their route's top. Hops in which atoms pass from site to site in a ring round the cell, or that take an antisite about half its width from the rest of the defect, were left out. Each relaxed hop was traced from end to end, in steps that move no atom by more than about 1 Å, so a short one may have no points but its ends and its top. No frequencies were calculated. Each energy is a single point on 22 k-points, with a search for lower electronic states, extrapolated from a smearing of 0.15 eV. There the program solves a few k-points and interpolates to the rest, and the search's trials take a coarser mesh. The other methods are such single points on r²SCAN's deciding structures, on 22 k-points, scaled to their own volume of TiSi2: PBEsol (330 eV, lengths × 0.996) and RPBE (330 eV, lengths × 1.0114). Lengths, charges and moments are r²SCAN's. A route is a chain of hops that carries W on without end, at least partly along the named direction, and its migration barrier is its highest point over that defect's lowest form. A guest and its vacancy or extra atom travel together, within about half the cell's width, so routes on which they part are left out. The perfect crystal's search was also given the hops of a route that a separate search of ours had found. Of the host's atoms only Ti was sent from site to site, so forms and routes with antisites weren't sought, though any that turned up count. They could raise or lower the barrier. Each migration barrier counts from the lowest state in its own cell, so where the boundary binds the mover it can have a higher one than the crystal and still carry more.", "known_errors": "In random cases without a gap, a second search, twice as hard and on another potential, changed the easiest direction's value by 0.03 eV on average (2% of the mean value), and by over 0.1 eV in 4 of 32, and the other direction's by 0.02 eV on average (1% of the mean value), and by over 0.1 eV in 3 of 32. In tests, mostly of metals' grain boundaries, a new search in a cell of about twice the area changed the easiest direction's value by 0.15 eV on average (8% of the mean value), and by over 0.1 eV in 7 of 12, and the other direction's by 0.13 eV on average (6% of the mean value), and by over 0.1 eV in 3 of 11. One ordered boundary or interface at 0 K isn't a real one, which is more disordered and has many routes. ", "lab_check": "Too few measurements could be compared to pass or fail our migration barriers in conducting compounds. The mean error of r²SCAN was 1.56 eV for 3 loosely measured activation energies of guests in films of TiN (205% of their size, with all of ours too high). Such measurements disagree widely, and a film may have open gaps between its grains.", "clean_boundary": {"method": "r²SCAN", "crystal": "C54", "disorientation_deg": 88.03, "energy_J_m2": 0.273, "excess_volume_A": 0.12, "work_of_separation_J_m2": 3.71, "roomiest_hole_radius_A": 2.19, "roomiest_hole_radius_in_the_bulk_A": 1.74, "repeat_in_coincidence_cells": 1, "found_by": "A search of 1,394 trials on interatomic potentials, ranked by the learned PET-MAD, varied the grains' slide, the boundary's number of atoms and its repeat, at the crystal's composition. r²SCAN relaxed the lowest candidates, and this is the lowest of those that ended soundly, or the simplest that ties with it."}, "doubts": ["Some of these results are doubtful; see the notes after them."], "in_the_perfect_crystal": [{"defect": "W in place of Ti, with one Ti vacancy", "searched": {"PET-MAD": {"starts": 30, "forms": 33, "paths": 96}, "r²SCAN": {"forms": 15, "paths": 10, "further_tops_looked_at": 3}}, "forms": [{"form": "A", "W": {"neighbours_A": {"Si": [2.53, 2.55, 2.55, 2.57, 2.71, 2.73, 2.73, 2.74, 2.75, 2.77], "Ti": [3.16, 3.16, 3.19]}, "next_atom_beyond_those_A": 4.15, "Voronoi_volume_A3": 14.0, "from_the_nearest_Ti_site_A": 0.04, "Bader_charge_e": 0.13}, "emptiest_Ti_site_before_it_was_emptied": {"neighbours_A": {"Si": [2.55, 2.55, 2.55, 2.55, 2.74, 2.74, 2.74, 2.74, 2.78, 2.78], "Ti": [3.19, 3.19, 3.19, 3.19]}, "next_atom_beyond_those_A": 4.18, "Voronoi_volume_A3": 14.0}, "nearest_atom_to_that_site_now_A": 2.39, "W_to_that_A": 3.24, "over_the_lowest_form_eV": {"r²SCAN": 0.0}}, {"form": "B", "W": {"neighbours_A": {"Si": [2.55, 2.56, 2.56, 2.62, 2.72, 2.75, 2.75, 2.75, 2.76, 2.78], "Ti": [3.17, 3.18, 3.19, 3.19]}, "next_atom_beyond_those_A": 4.16, "Voronoi_volume_A3": 14.2, "from_the_nearest_Ti_site_A": 0.01, "Bader_charge_e": 0.14}, "emptiest_Ti_site_before_it_was_emptied": {"neighbours_A": {"Si": [2.55, 2.55, 2.55, 2.55, 2.74, 2.74, 2.74, 2.74, 2.78, 2.78], "Ti": [3.19, 3.19, 3.19, 3.19]}, "next_atom_beyond_those_A": 4.18, "Voronoi_volume_A3": 14.0}, "nearest_atom_to_that_site_now_A": 2.41, "W_to_that_A": 4.87, "over_the_lowest_form_eV": {"r²SCAN": 0.08}}, {"form": "C", "W": {"neighbours_A": {"Si": [2.49, 2.5, 2.55, 2.65, 2.66, 2.69, 2.7, 2.71, 2.75]}, "next_atom_beyond_those_A": 3.08, "Voronoi_volume_A3": 14.9, "from_the_nearest_Ti_site_A": 0.14, "Bader_charge_e": 0.13}, "antisites": ["Si on Ti, 2.7 Å from the empty site"], "element_of_the_empty_site": "Si", "emptiest_Ti_site_before_it_was_emptied": {"neighbours_A": {"Si": [2.55, 2.55, 2.55, 2.55, 2.74, 2.74, 2.74, 2.74, 2.78, 2.78], "Ti": [3.19, 3.19, 3.19, 3.19]}, "next_atom_beyond_those_A": 4.18, "Voronoi_volume_A3": 14.0}, "nearest_atom_to_that_site_now_A": 0.37, "W_to_that_A": 3.3, "host_atoms_well_off_their_sites": 1, "over_the_lowest_form_eV": {"r²SCAN": 2.38}}, {"form": "D", "W": {"neighbours_A": {"Si": [2.43, 2.44, 2.47, 2.57, 2.6, 2.71]}, "next_atom_beyond_those_A": 3.15, "Voronoi_volume_A3": 15.8, "from_the_nearest_Ti_site_A": 1.85, "Bader_charge_e": 0.05}, "antisites": ["Si on Ti, 3.2 Å from the empty site"], "atoms_between_sites": ["W"], "element_of_the_empty_site": "Ti", "emptiest_Ti_site_before_it_was_emptied": {"neighbours_A": {"Si": [2.55, 2.55, 2.55, 2.55, 2.74, 2.74, 2.74, 2.74, 2.78, 2.78], "Ti": [3.19, 3.19, 3.19, 3.19]}, "next_atom_beyond_those_A": 4.18, "Voronoi_volume_A3": 14.0}, "nearest_atom_to_that_site_now_A": 2.19, "W_to_that_A": 2.35, "host_atoms_well_off_their_sites": 1, "over_the_lowest_form_eV": {"r²SCAN": 3.95}}, {"form": "E", "W": {"neighbours_A": {"Si": [2.46, 2.49, 2.55, 2.55, 2.56, 2.69, 2.95]}, "next_atom_beyond_those_A": 3.32, "Voronoi_volume_A3": 17.1, "from_the_nearest_Ti_site_A": 1.86, "Bader_charge_e": 0.11}, "antisites": ["Si on Ti, 3.2 Å from the empty site"], "atoms_between_sites": ["W"], "element_of_the_empty_site": "Ti", "emptiest_Ti_site_before_it_was_emptied": {"neighbours_A": {"Si": [2.55, 2.55, 2.55, 2.55, 2.74, 2.74, 2.74, 2.74, 2.78, 2.78], "Ti": [3.19, 3.19, 3.19, 3.19]}, "next_atom_beyond_those_A": 4.18, "Voronoi_volume_A3": 14.0}, "nearest_atom_to_that_site_now_A": 0.6, "W_to_that_A": 2.07, "host_atoms_well_off_their_sites": 1, "over_the_lowest_form_eV": {"r²SCAN": 4.39}}], "main_hops": [{"hop": 1, "between_forms": ["C", "E"], "atoms_that_move_A": [["W", 1.98]], "W_at_the_top": {"neighbours_A": {"Si": [2.44, 2.53, 2.53, 2.58, 2.72, 2.74, 2.98, 3.02]}, "next_atom_beyond_those_A": 3.24, "Voronoi_volume_A3": 17.2, "Bader_charge_e": 0.18}, "top_over_its_two_ends_eV": {"r²SCAN": [2.59, 0.58]}, "top_over_the_lowest_form_eV": {"r²SCAN": 4.97}}, {"hop": 2, "between_forms": ["E", "D"], "atoms_that_move_A": [["Si", 2.6], ["Si", 2.33]], "Si_at_the_top": {"neighbours_A": {"Si": [2.27, 2.31, 2.45, 2.62], "W": [2.5]}, "next_atom_beyond_those_A": 2.96, "Voronoi_volume_A3": 16.0, "Bader_charge_e": -0.13}, "top_over_its_two_ends_eV": {"r²SCAN": [0.83, 1.27]}, "top_over_the_lowest_form_eV": {"r²SCAN": 5.22}}], "lowest_route_in_any_direction": {"hops_in_a_repeat": 16, "repeat_A": 4.75, "highest_hop": 2, "migration_barrier_eV": {"r²SCAN": 5.22, "PBEsol": 5.26, "RPBE": 4.79}}}], "at_the_boundary": [{"defect": "W in place of Ti, with one Ti vacancy", "searched": {"PET-MAD": {"starts": 59, "forms": 72, "paths": 351}, "r²SCAN": {"forms": 17, "paths": 8, "further_tops_looked_at": 30}}, "forms": [{"form": "A", "W": {"height_A": 3.07, "neighbours_A": {"Si": [2.5, 2.53, 2.55, 2.59, 2.64, 2.72, 2.74, 2.75, 2.77, 2.77], "Ti": [3.15, 3.18, 3.2]}, "next_atom_beyond_those_A": 4.14, "Voronoi_volume_A3": 14.0, "from_the_nearest_Ti_site_A": 0.04, "Bader_charge_e": 0.12}, "emptiest_Ti_site_before_it_was_emptied": {"height_A": 0.0, "neighbours_A": {"Si": [2.58, 2.58, 2.59, 2.59, 2.75, 2.75, 2.79, 2.79, 2.84, 2.84], "Ti": [3.22, 3.22, 3.24, 3.24]}, "next_atom_beyond_those_A": 4.2, "Voronoi_volume_A3": 15.1}, "nearest_atom_to_that_site_now_A": 2.49, "W_to_that_A": 3.28, "over_the_lowest_form_eV": {"r²SCAN": 0.0}}, {"form": "B", "W": {"height_A": 0.0, "neighbours_A": {"Si": [2.58, 2.58, 2.59, 2.59, 2.71, 2.71, 2.76, 2.76, 2.82, 2.82], "Ti": [3.21, 3.24, 3.24]}, "next_atom_beyond_those_A": 4.19, "Voronoi_volume_A3": 15.1, "from_the_nearest_Ti_site_A": 0.04, "Bader_charge_e": 0.31}, "emptiest_Ti_site_before_it_was_emptied": {"height_A": 0.0, "neighbours_A": {"Si": [2.58, 2.58, 2.59, 2.59, 2.75, 2.75, 2.79, 2.79, 2.84, 2.84], "Ti": [3.22, 3.22, 3.24, 3.24]}, "next_atom_beyond_those_A": 4.2, "Voronoi_volume_A3": 15.1}, "nearest_atom_to_that_site_now_A": 2.51, "W_to_that_A": 3.26, "over_the_lowest_form_eV": {"r²SCAN": 0.34}}, {"form": "C", "W": {"height_A": 0.0, "neighbours_A": {"Si": [2.57, 2.57, 2.58, 2.58, 2.76, 2.76, 2.78, 2.78, 2.89, 2.89], "Ti": [3.17, 3.23, 3.23, 3.27]}, "next_atom_beyond_those_A": 4.2, "Voronoi_volume_A3": 15.1, "from_the_nearest_Ti_site_A": 0.05, "Bader_charge_e": 0.27}, "emptiest_Ti_site_before_it_was_emptied": {"height_A": 0.0, "neighbours_A": {"Si": [2.58, 2.58, 2.59, 2.59, 2.75, 2.75, 2.79, 2.79, 2.84, 2.84], "Ti": [3.22, 3.22, 3.24, 3.24]}, "next_atom_beyond_those_A": 4.2, "Voronoi_volume_A3": 15.1}, "nearest_atom_to_that_site_now_A": 2.51, "W_to_that_A": 4.54, "over_the_lowest_form_eV": {"r²SCAN": 0.46}}, {"form": "D", "W": {"height_A": 0.0, "neighbours_A": {"Si": [2.46, 2.46, 2.47, 2.47, 2.57, 2.58]}, "next_atom_beyond_those_A": 3.07, "Voronoi_volume_A3": 17.5, "from_the_nearest_Ti_site_A": 1.89, "Bader_charge_e": 0.1}, "emptiest_Ti_site_before_it_was_emptied": {"height_A": 0.0, "neighbours_A": {"Si": [2.58, 2.58, 2.59, 2.59, 2.75, 2.75, 2.79, 2.79, 2.84, 2.84], "Ti": [3.22, 3.22, 3.24, 3.24]}, "next_atom_beyond_those_A": 4.2, "Voronoi_volume_A3": 15.1}, "nearest_atom_to_that_site_now_A": 2.31, "W_to_that_A": 2.31, "over_the_lowest_form_eV": {"r²SCAN": 3.22}}, {"form": "E", "W": {"height_A": 0.78, "neighbours_A": {"Si": [2.45, 2.45, 2.46, 2.52, 2.66, 2.76], "Ti": [2.57]}, "next_atom_beyond_those_A": 3.15, "Voronoi_volume_A3": 16.8, "from_the_nearest_Ti_site_A": 1.89, "Bader_charge_e": 0.04}, "emptiest_Ti_site_before_it_was_emptied": {"height_A": 0.0, "neighbours_A": {"Si": [2.58, 2.58, 2.59, 2.59, 2.75, 2.75, 2.79, 2.79, 2.84, 2.84], "Ti": [3.22, 3.22, 3.24, 3.24]}, "next_atom_beyond_those_A": 4.2, "Voronoi_volume_A3": 15.1}, "nearest_atom_to_that_site_now_A": 2.26, "W_to_that_A": 2.98, "host_atoms_well_off_their_sites": 1, "over_the_lowest_form_eV": {"r²SCAN": 4.63}}], "main_hops": [{"hop": 1, "between_forms": ["one that isn't listed", "one that isn't listed"], "atoms_that_move_A": [["Ti", 4.69]], "Ti_at_the_top": {"height_A": 0.85, "neighbours_A": {"Si": [2.36, 2.45, 2.49, 2.59, 2.91], "Ti": [2.77]}, "next_atom_beyond_those_A": 3.13, "Voronoi_volume_A3": 18.1, "Bader_charge_e": 1.18}, "top_over_the_lowest_form_eV": {"r²SCAN": 4.46}}, {"hop": 2, "between_forms": ["one that isn't listed", "one that isn't listed"], "atoms_that_move_A": [["Ti", 3.31]], "Ti_at_the_top": {"height_A": 1.46, "neighbours_A": {"Si": [2.4, 2.4, 2.46, 2.47]}, "next_atom_beyond_those_A": 3.07, "Voronoi_volume_A3": 18.9}, "top_over_the_lowest_form_eV": {"r²SCAN": 4.48}}, {"hop": 3, "between_forms": ["B", "D"], "atoms_that_move_A": [["W", 2.35]], "W_at_the_top": {"height_A": 0.0, "neighbours_A": {"Si": [2.44, 2.44, 2.62, 2.62, 2.65, 2.66, 2.84, 2.85]}, "next_atom_beyond_those_A": 3.67, "Voronoi_volume_A3": 18.2, "Bader_charge_e": 0.17}, "top_over_its_two_ends_eV": {"r²SCAN": [4.19, 1.31]}, "top_over_the_lowest_form_eV": {"r²SCAN": 4.53}}, {"hop": 4, "between_forms": ["E", "one that isn't listed"], "atoms_that_move_A": [["W", 1.24]], "W_at_the_top": {"height_A": 0.63, "neighbours_A": {"Si": [2.44, 2.45, 2.46, 2.46, 2.69, 2.81], "Ti": [2.68]}, "next_atom_beyond_those_A": 3.18, "Voronoi_volume_A3": 16.7, "Bader_charge_e": 0.04}, "top_over_the_lowest_form_eV": {"r²SCAN": 4.65}}, {"hop": 5, "between_forms": ["E", "C"], "atoms_that_move_A": [["W", 1.85], ["Si", 1.57]], "W_at_the_top": {"height_A": 0.67, "neighbours_A": {"Si": [2.43, 2.48, 2.49, 2.56, 2.74, 2.81], "Ti": [2.59]}, "next_atom_beyond_those_A": 3.2, "Voronoi_volume_A3": 17.2, "Bader_charge_e": 0.07}, "top_over_its_two_ends_eV": {"r²SCAN": [0.06, 4.23]}, "top_over_the_lowest_form_eV": {"r²SCAN": 4.7}}], "lowest_route_along_[100]": {"hops_in_a_repeat": 14, "repeat_A": {"[100]": 4.78, "[01-1]": 0.0}, "highest_hop": 5, "migration_barrier_eV": {"r²SCAN": 4.7, "PBEsol": 4.67, "RPBE": 4.36}}, "lowest_route_along_[01-1]": {"hops_in_a_repeat": 24, "repeat_A": {"[100]": 0.0, "[01-1]": 5.92}, "highest_hop": 3, "migration_barrier_eV": {"r²SCAN": 4.53, "PBEsol": 4.44, "RPBE": 4.18}}}], "result": {"in the perfect crystal": {"migration_barrier_eV": {"r²SCAN": 5.22, "PBEsol": 5.26, "RPBE": 4.79}}, "along [100]": {"migration_barrier_eV": {"r²SCAN": 4.7, "PBEsol": 4.67, "RPBE": 4.36}}, "along [01-1]": {"migration_barrier_eV": {"r²SCAN": 4.53, "PBEsol": 4.44, "RPBE": 4.18}}, "segregation_energy_eV_negative_if_bound": {"r²SCAN": -0.39, "PBEsol": -0.28, "RPBE": -0.31}, "easiest_top_over_the_lowest_state_in_the_perfect_crystal_eV": {"r²SCAN": 4.15, "PBEsol": 4.16, "RPBE": 3.87}, "easiest_direction_less_the_perfect_crystal_eV": {"r²SCAN": -0.68, "PBEsol": -0.82, "RPBE": -0.61}, "agreement": "The methods agree on the sign. In r²SCAN, PBEsol and RPBE the migration barrier is lower along the boundary. They span 0.21 eV, or 26% of the largest.", "with_the_segregation_energy_counted": {"about": "That difference plus the segregation energy is the change in the activation energy of the flux that this defect carries, while it's dilute and in equilibrium with the perfect crystal. A strongly bound one soon fills its sites, and then gains less. Another defect may carry more.", "easiest_direction_less_the_perfect_crystal_eV": {"r²SCAN": -1.07, "PBEsol": -1.1, "RPBE": -0.92}, "agreement": "The methods agree on the sign. In r²SCAN, PBEsol and RPBE that flux has a lower activation energy along the boundary. They span 0.18 eV, or 16% of the largest."}, "log10_rates": {"about": "The common logarithm of (kT/h) exp(−E/kT), per second, with that migration barrier as E. The prefactor is assumed, and entropies and correlation are left out, so it may be off by a few powers of ten. It's for a defect that is already there.", "at_100_C": {"easiest direction": {"r²SCAN": -48.3, "PBEsol": -47.1, "RPBE": -43.6, "spread": 4.7}, "perfect crystal": {"r²SCAN": -57.6, "PBEsol": -58.2, "RPBE": -51.8, "spread": 6.4}}, "at_400_C": {"easiest direction": {"r²SCAN": -20.8, "PBEsol": -20.1, "RPBE": -18.1, "spread": 2.7}, "perfect crystal": {"r²SCAN": -25.9, "PBEsol": -26.2, "RPBE": -22.7, "spread": 3.5}}}}, "structures": {"of": "W in place of Ti, with one Ti vacancy, at the boundary, relaxed in r²SCAN", "cell_A": [[9.5577, 5.9227, 0.0], [-9.5577, 5.9227, 0.0], [0.0, 0.0, 23.9105]], "boundary_at_z_A": 11.96, "symbols": "Si Si Si Si Si Si Si Si Si Si Si Si Si Si Si Si Si Si Si Si Si Si Si Si Si Si Si Si Si Si Si Si Ti Ti Ti Ti Ti Ti Ti Ti Si Si Si Si Si Si Si Si Si Si Si Si Si Si Si Si Si Si Si Si Si Si Si Si Si Si Si Si Si Si Si Si Si Si Si Si Si Si Si Si Si Si Si Si Si Si Si Si Si Si Si Si Si Si Si Si Si Si Si Si Si Si Si Si Si Si Si Si Si Si Si Si Si Si Si Si Si Si Si Si Si Si Si Si Si Si Si Si Si Si Si Si Si Si Si Si Ti Ti Ti Ti Ti Ti Ti Ti Ti Ti Ti Ti Ti Ti Ti Ti Ti Ti Ti Ti Ti Ti Ti Ti Ti Ti Ti Ti Ti Ti Ti Ti Ti Ti Ti Ti Ti Ti Ti Ti Ti Ti Ti Ti Ti Ti Ti Ti Ti Ti Ti Ti Ti Ti W", "lowest_form_A": [[-1.78, 11.53, 1.15], [-3.0, 8.57, 1.15], [-0.6, 9.53, 1.99], [-4.18, 6.57, 1.99], [-0.6, 9.53, 21.92], [-4.18, 6.57, 21.92], [-3.0, 8.57, 22.76], [-1.78, 11.53, 22.76], [3.0, 5.61, 1.15], [1.78, 2.65, 1.15], [4.18, 3.61, 1.99], [0.6, 0.65, 1.99], [4.18, 3.61, 21.92], [0.6, 0.65, 21.92], [1.78, 2.65, 22.76], [3.0, 5.61, 22.76], [3.0, 11.53, 1.15], [1.78, 8.57, 1.15], [4.18, 9.53, 1.99], [0.6, 6.57, 1.99], [4.18, 9.53, 21.92], [0.6, 6.57, 21.92], [1.78, 8.57, 22.76], [3.0, 11.53, 22.76], [7.78, 11.53, 1.15], [6.56, 8.57, 1.15], [8.95, 9.53, 1.99], [5.38, 6.57, 1.99], [8.95, 9.53, 21.92], [5.38, 6.57, 21.92], [6.56, 8.57, 22.76], [7.78, 11.53, 22.76], [-4.14, 10.6, 0.0], [-0.64, 7.63, 0.0], [0.64, 4.67, 0.0], [4.14, 1.71, 0.0], [0.64, 10.6, 0.0], [4.14, 7.63, 0.0], [5.42, 10.6, 0.0], [8.92, 7.63, 0.0], [-4.19, 8.43, 3.97], [-0.59, 11.39, 3.98], [-1.79, 9.45, 5.02], [-2.99, 6.47, 5.01], [-1.78, 11.26, 6.9], [-2.99, 8.32, 6.92], [-4.2, 6.39, 8.0], [-0.58, 9.32, 7.97], [-4.2, 8.22, 9.9], [-0.61, 11.21, 9.95], [-1.74, 9.21, 10.79], [-3.01, 6.26, 10.8], [-3.02, 6.24, 13.1], [-1.79, 9.2, 13.13], [-4.2, 8.21, 13.99], [-0.63, 11.19, 13.95], [-0.6, 9.33, 15.94], [-4.2, 6.38, 15.92], [-2.99, 8.31, 16.99], [-1.79, 11.29, 16.99], [-2.99, 6.48, 18.89], [-1.79, 9.44, 18.89], [-0.59, 11.39, 19.93], [-4.19, 8.43, 19.93], [0.59, 2.5, 3.98], [4.19, 5.47, 3.97], [2.99, 3.52, 5.02], [1.79, 0.56, 5.02], [2.99, 5.36, 6.94], [1.78, 2.4, 6.93], [0.59, 0.45, 7.97], [4.18, 3.41, 7.97], [0.6, 2.31, 9.97], [4.23, 5.26, 9.99], [3.04, 3.25, 10.8], [1.78, 0.31, 10.8], [1.78, 0.3, 13.11], [3.03, 3.24, 13.12], [0.6, 2.3, 13.94], [4.24, 5.26, 13.96], [4.18, 3.41, 15.93], [0.58, 0.45, 15.93], [1.78, 2.39, 16.98], [2.99, 5.36, 16.97], [1.78, 0.56, 18.89], [2.99, 3.52, 18.88], [4.19, 5.46, 19.93], [0.59, 2.51, 19.93], [0.59, 8.43, 3.98], [4.19, 11.39, 3.98], [2.99, 9.44, 5.02], [1.79, 6.48, 5.02], [2.99, 11.29, 6.93], [1.79, 8.32, 6.93], [0.59, 6.37, 7.98], [4.18, 9.33, 7.97], [0.58, 8.24, 9.96], [4.16, 11.18, 9.95], [2.99, 9.18, 10.8], [1.78, 6.24, 10.81], [1.78, 6.24, 13.1], [2.99, 9.18, 13.11], [0.58, 8.24, 13.94], [4.16, 11.18, 13.95], [4.18, 9.33, 15.94], [0.59, 6.37, 15.93], [1.78, 8.32, 16.98], [2.99, 11.28, 16.98], [1.79, 6.48, 18.89], [2.99, 9.44, 18.89], [4.19, 11.39, 19.93], [0.59, 8.43, 19.93], [5.37, 8.43, 3.98], [8.97, 11.39, 3.98], [7.77, 9.44, 5.02], [6.56, 6.48, 5.02], [7.77, 11.28, 6.93], [6.57, 8.32, 6.93], [5.34, 6.4, 8.01], [8.97, 9.33, 7.98], [5.39, 8.22, 9.94], [8.94, 11.18, 9.96], [7.77, 9.18, 10.8], [6.45, 6.17, 10.8], [6.43, 6.16, 13.11], [7.76, 9.17, 13.1], [5.39, 8.22, 13.96], [8.94, 11.18, 13.94], [8.96, 9.33, 15.92], [5.36, 6.38, 15.94], [6.57, 8.32, 16.98], [7.76, 11.28, 16.98], [6.56, 6.48, 18.89], [7.77, 9.44, 18.89], [8.97, 11.39, 19.93], [5.37, 8.43, 19.93], [-1.78, 7.5, 3.03], [-3.0, 10.46, 3.02], [-0.6, 7.4, 5.98], [-4.18, 10.36, 5.98], [-1.79, 7.3, 8.91], [-0.68, 7.18, 11.95], [-3.0, 10.25, 15.03], [-1.79, 7.3, 14.99], [-4.18, 10.36, 17.92], [-0.6, 7.4, 17.93], [-1.78, 7.5, 20.88], [-3.0, 10.46, 20.88], [3.0, 1.57, 3.03], [1.78, 4.54, 3.03], [4.18, 1.48, 5.97], [0.6, 4.44, 5.98], [1.79, 4.35, 8.95], [3.0, 1.38, 8.91], [4.12, 1.18, 11.96], [0.64, 4.21, 11.95], [1.78, 4.34, 14.96], [2.99, 1.37, 15.0], [0.59, 4.44, 17.93], [4.18, 1.47, 17.94], [3.0, 1.58, 20.88], [1.78, 4.53, 20.88], [3.0, 7.5, 3.03], [1.78, 10.46, 3.03], [4.18, 7.4, 5.97], [0.59, 10.36, 5.98], [1.77, 10.27, 8.92], [3.0, 7.3, 8.92], [4.15, 7.18, 11.95], [0.6, 10.15, 11.94], [1.77, 10.26, 14.99], [3.0, 7.31, 14.99], [0.59, 10.36, 17.93], [4.18, 7.4, 17.94], [3.0, 7.5, 20.88], [1.78, 10.46, 20.88], [7.78, 7.5, 3.03], [6.56, 10.46, 3.03], [8.96, 7.4, 5.98], [5.38, 10.37, 5.98], [6.56, 10.27, 8.93], [7.76, 7.3, 8.94], [8.89, 7.13, 11.95], [5.41, 10.13, 11.95], [6.56, 10.27, 14.98], [7.76, 7.3, 14.96], [5.37, 10.36, 17.93], [8.96, 7.4, 17.93], [7.78, 7.5, 20.88], [6.56, 10.46, 20.88], [-2.99, 10.27, 8.89]], "top_of_the_easiest_route_A": [[-1.78, 11.53, 1.15], [-3.0, 8.57, 1.15], [-0.6, 9.53, 1.99], [-4.18, 6.57, 1.99], [-0.6, 9.53, 21.92], [-4.18, 6.57, 21.92], [-3.0, 8.57, 22.76], [-1.78, 11.53, 22.76], [3.0, 5.61, 1.15], [1.78, 2.65, 1.15], [4.18, 3.61, 1.99], [0.6, 0.65, 1.99], [4.18, 3.61, 21.92], [0.6, 0.65, 21.92], [1.78, 2.65, 22.76], [3.0, 5.61, 22.76], [3.0, 11.53, 1.15], [1.78, 8.57, 1.15], [4.18, 9.53, 1.99], [0.6, 6.57, 1.99], [4.18, 9.53, 21.92], [0.6, 6.57, 21.92], [1.78, 8.57, 22.76], [3.0, 11.53, 22.76], [7.78, 11.53, 1.15], [6.56, 8.57, 1.15], [8.95, 9.53, 1.99], [5.38, 6.57, 1.99], [8.95, 9.53, 21.92], [5.38, 6.57, 21.92], [6.56, 8.57, 22.76], [7.78, 11.53, 22.76], [-4.14, 10.6, 0.0], [-0.64, 7.63, 0.0], [0.64, 4.67, 0.0], [4.14, 1.71, 0.0], [0.64, 10.6, 0.0], [4.14, 7.63, 0.0], [5.42, 10.6, 0.0], [8.92, 7.63, 0.0], [-4.19, 8.43, 3.97], [-0.59, 11.39, 3.96], [-1.79, 9.44, 5.02], [-2.99, 6.48, 5.01], [-1.81, 11.31, 6.92], [-2.98, 8.31, 6.93], [-4.19, 6.37, 7.99], [-0.63, 9.4, 7.95], [-4.16, 8.22, 9.99], [-0.55, 11.21, 9.94], [-1.65, 9.18, 10.8], [-3.07, 6.18, 10.78], [-3.07, 6.18, 13.14], [-1.65, 9.17, 13.11], [-4.15, 8.22, 13.92], [-0.55, 11.22, 13.97], [-0.64, 9.4, 15.97], [-4.19, 6.37, 15.93], [-2.99, 8.31, 16.98], [-1.82, 11.31, 16.99], [-2.99, 6.48, 18.9], [-1.79, 9.44, 18.89], [-0.59, 11.39, 19.95], [-4.19, 8.43, 19.94], [0.59, 2.5, 3.96], [4.19, 5.46, 3.97], [2.99, 3.51, 5.0], [1.79, 0.56, 5.0], [3.0, 5.33, 6.91], [1.79, 2.4, 6.92], [0.57, 0.47, 7.94], [4.2, 3.4, 7.98], [0.6, 2.28, 9.94], [4.18, 5.23, 9.98], [2.98, 3.22, 10.8], [1.66, 0.24, 10.79], [1.66, 0.24, 13.12], [2.98, 3.23, 13.11], [0.6, 2.28, 13.97], [4.18, 5.23, 13.93], [4.2, 3.39, 15.94], [0.57, 0.47, 15.97], [1.79, 2.4, 16.99], [3.0, 5.33, 17.0], [1.79, 0.57, 18.91], [2.99, 3.51, 18.9], [4.19, 5.46, 19.94], [0.59, 2.5, 19.95], [0.59, 8.43, 3.97], [4.19, 11.4, 3.97], [3.0, 9.44, 5.0], [1.79, 6.46, 5.01], [3.0, 11.3, 6.89], [1.79, 8.32, 6.88], [0.6, 6.31, 7.92], [4.17, 9.34, 7.97], [0.64, 8.15, 9.53], [4.13, 11.18, 9.95], [2.8, 9.14, 10.78], [1.81, 6.11, 10.8], [1.8, 6.11, 13.11], [2.81, 9.15, 13.13], [0.64, 8.14, 14.39], [4.13, 11.18, 13.96], [4.17, 9.34, 15.94], [0.6, 6.31, 15.99], [1.79, 8.32, 17.03], [3.0, 11.3, 17.02], [1.79, 6.46, 18.9], [3.0, 9.44, 18.91], [4.19, 11.4, 19.94], [0.59, 8.43, 19.94], [5.36, 8.43, 3.98], [8.96, 11.38, 3.97], [7.76, 9.43, 5.0], [6.55, 6.48, 5.01], [7.75, 11.28, 6.92], [6.55, 8.31, 6.91], [5.37, 6.37, 7.98], [8.96, 9.33, 7.96], [5.34, 8.2, 9.96], [8.95, 11.09, 9.86], [7.74, 9.18, 10.81], [6.57, 6.22, 10.8], [6.57, 6.22, 13.11], [7.74, 9.18, 13.1], [5.34, 8.2, 13.95], [8.94, 11.09, 14.05], [8.96, 9.33, 15.95], [5.36, 6.37, 15.93], [6.55, 8.31, 17.0], [7.75, 11.27, 16.99], [6.55, 6.48, 18.91], [7.76, 9.43, 18.91], [8.96, 11.39, 19.94], [5.36, 8.43, 19.94], [-1.78, 7.5, 3.03], [-3.0, 10.46, 3.03], [-0.6, 7.39, 5.96], [-4.18, 10.35, 5.98], [-2.97, 10.25, 8.95], [-1.76, 7.28, 8.92], [-4.08, 10.08, 11.96], [-2.97, 10.26, 14.96], [-1.76, 7.28, 15.0], [-4.18, 10.36, 17.93], [-0.6, 7.39, 17.95], [-1.78, 7.5, 20.88], [-3.0, 10.46, 20.89], [3.0, 1.58, 3.02], [1.78, 4.53, 3.02], [4.19, 1.48, 5.98], [0.59, 4.43, 5.95], [1.79, 4.32, 8.91], [2.98, 1.37, 8.93], [4.13, 1.21, 11.96], [0.62, 4.13, 11.96], [1.78, 4.32, 15.0], [2.98, 1.37, 14.98], [0.59, 4.42, 17.96], [4.19, 1.48, 17.93], [3.0, 1.58, 20.89], [1.78, 4.53, 20.89], [3.0, 7.49, 3.02], [1.78, 10.46, 3.02], [4.18, 7.39, 5.97], [0.6, 10.38, 5.96], [1.77, 10.29, 8.83], [3.0, 7.26, 8.89], [4.03, 7.18, 11.96], [1.77, 10.28, 15.08], [3.0, 7.27, 15.02], [0.6, 10.38, 17.95], [4.17, 7.39, 17.94], [3.0, 7.49, 20.89], [1.78, 10.46, 20.89], [7.78, 7.5, 3.02], [6.55, 10.46, 3.02], [8.95, 7.41, 5.95], [5.37, 10.36, 5.97], [6.54, 10.24, 8.91], [7.76, 7.31, 8.92], [8.92, 7.2, 11.96], [5.33, 10.09, 11.96], [6.54, 10.24, 15.0], [7.75, 7.31, 14.99], [5.37, 10.36, 17.94], [8.95, 7.41, 17.96], [7.78, 7.5, 20.89], [6.55, 10.46, 20.89], [0.46, 8.04, 11.96]]}, "notes_on_the_results": {"doubts": ["For W in place of Ti, with one Ti vacancy, in the perfect crystal: its route in any direction passes a form with an atom on another element's site, and such routes weren't sought systematically."]}, "run_times": ["search for forms and paths on the learned potential PET-MAD, 4 runs (95 to 191 atoms): 31 to 10,847 s each on 16 vCPUs (AMD EPYC, AMD EPYC 9755).", "r²SCAN relaxations of forms, paths and saddles in the DFT code, 20 runs (95 to 191 atoms): 14 to 193 s each on one H100.", "force constants on the learned potential PET-MAD, from which DFT's optimiser starts, 14 runs (95 to 191 atoms): 29 to 260 s each on 8 vCPUs (AMD EPYC, AMD EPYC 9755, Intel Xeon).", "search for forms and paths on the learned potential PET-MAD, 20 runs (95 to 191 atoms): 1 to 1,830 s each on 8 vCPUs (AMD EPYC, AMD EPYC 9755, Intel Xeon).", "r²SCAN single point, with a search for lower electronic states, in the DFT code, 10 runs (191 atoms): 32 to 45 s each on one H100.", "PBEsol stresses of the perfect crystal, for its lattice, in the DFT code (6 atoms): 76 s on 16 vCPUs (AMD EPYC).", "PBEsol single point, with a search for lower electronic states, in the DFT code, 5 runs (191 atoms): 22 to 33 s each on one H100.", "RPBE stresses of the perfect crystal, for its lattice, in the DFT code (6 atoms): 59 s on 16 vCPUs (AMD EPYC).", "RPBE single point, with a search for lower electronic states, in the DFT code, 5 runs (191 atoms): 22 to 38 s each on one H100.", "r²SCAN single point, with a search for lower electronic states, in the DFT code (192 atoms): 27 s on one H200.", "PBEsol single point, with a search for lower electronic states, in the DFT code (192 atoms): 19 s on one H200.", "RPBE single point, with a search for lower electronic states, in the DFT code (192 atoms): 24 s on one H200.", "r²SCAN relaxations of forms, paths and saddles in the DFT code, 6 runs (95 atoms): 208 to 913 s each on 8 vCPUs (AMD EPYC 9755).", "r²SCAN single point, with a search for lower electronic states, in the DFT code, 8 runs (95 to 96 atoms): 278 to 661 s each on 8 vCPUs (AMD EPYC, AMD EPYC 9755).", "PBEsol single point, with a search for lower electronic states, in the DFT code, 3 runs (95 to 96 atoms): 115 to 237 s each on 8 vCPUs (AMD EPYC, AMD EPYC 9755).", "RPBE single point, with a search for lower electronic states, in the DFT code, 3 runs (95 to 96 atoms): 99 to 228 s each on 8 vCPUs (AMD EPYC, AMD EPYC 9755)."]}